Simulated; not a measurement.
{"material": "C2/c BiVO₄(11-1) on Pnma YCuS₂(100)", "family": "junctions of semiconductors and insulators", "design": {"substrate": "YCuS2", "film": "BiVO4", "fit": 1}, "method": "One abrupt interface between two stoichiometric slabs in vacuum, at 0 K, with the film strained to the substrate. Indices are on the axes of each space group's standard setting. Each crystal was relaxed beforehand in r²SCAN+rVV10 in VASP. The learned potential PET-MAD ranked its faces and endings, and with D3 chose the arrangement, and but for magnetic metals and some other magnets set the film's thinning and inner displacements and each slab's far face, which DFT holds as they are. r²SCAN+rVV10 in our DFT code (PAW, 480 eV, dipole correction) relaxed up to 6 Å on each side of the interface, and the same atoms of each slab alone, for up to three pairs of endings. The values are those of the pair with the highest work of separation less the cost of its two cuts, which is the potential's less what the bare slabs gain in DFT. Band edges are those of the unstrained bulk crystals in HSE06, plus any spin–orbit shift from r²SCAN in VASP, lined up by the atoms' potentials in each slab's middle, and followed to the interface along any field there.", "check_against_measurements": {"summary": "The valence offsets were compared with published measurements on 103 pairs, whatever face was measured, and the conduction offsets on 40, many of them derived from measured gaps. They were 0.91 and 0.93 eV off (root mean square). Half of the valence offsets were within 0.38 eV, but 19 missed by over 1 eV, and the worst by 3.9 eV. Sorted afterwards, those with a face that is said to be made neutral by a partly filled plane, or with a warning of a field, did no better than predicting no change, and those with a gap of over 6 eV were about 1.2 eV off. The work and the dipole are unchecked. About a fifth of the library was added after this comparison: most of its magnets, ordered alloys and semimetals, every crystal of over 24 atoms, and those with Pr, Nd or a noble gas.", "properties": {"valence offset": {"bar": "missed, with a mean error in a change of 0.92 eV, against a bar of 0.35 and 1.76 for predicting no change", "least_change_taken_as_resolved": "0.95 eV"}, "conduction offset": {"bar": "missed, with a mean error in a change of 0.70 eV, against a bar of 0.35 and 1.42 for predicting no change", "least_change_taken_as_resolved": "0.95 eV"}}}, "warnings": ["Nothing tests how far the two crystals would react in time, or whether this interface could be grown. Other faces, endings or oxygen contents can give very different values."], "caution": "Some of these results are doubtful; see the notes after them.", "substrate": {"formula": "YCuS2", "space_group": "Pnma", "lattice_lengths_A": [13.398, 3.93, 6.229], "face": "(100)", "cells_in_the_ending": 1, "outer_planes_before_relaxing": "S, Y at 0.9 Å, CuS at 2.2 Å", "on_the_relaxed_bare_face": "each element's outermost atom lies at a depth of 0.0 Å for S, 1.1 Å for Y and 2.1 Å for Cu", "hse06_gap_eV": 2.65, "r2scan_rvv10_gap_without_spin_orbit_coupling_eV": 1.89, "spin_orbit_coupling_included": true, "bare_ionisation_energy_eV": 6.23, "bare_electron_affinity_eV": 3.58}, "film": {"formula": "BiVO4", "space_group": "C2/c", "lattice_lengths_A": [7.231, 11.564, 5.11], "face": "(11-1)", "cells_in_the_ending": 1, "outer_planes_before_relaxing": "BiO, O at 0.4 Å, O at 0.8 Å, VO at 1.3 Å", "on_the_relaxed_bare_face": "each element's outermost atom lies at a depth of 0.0 Å for O, 0.2 Å for Bi and 1.1 Å for V", "note": "The lattice lengths are the unstrained crystal's, and the bare levels the strained film's.", "hse06_gap_eV": 3.14, "r2scan_rvv10_gap_without_spin_orbit_coupling_eV": 2.34, "spin_orbit_coupling_included": true, "bare_ionisation_energy_eV": 6.5, "bare_electron_affinity_eV": 3.36}, "fit": "3 cells of BiVO₄(11-1) on 4 of YCuS₂(100), with [314] along [021], in 97.9 Å² and 240 atoms; the film is strained by +2.4% and −1.5% in the plane and −0.5% along its normal", "values": {"valence_offset_eV": -2.47, "conduction_offset_eV": -1.98, "work_of_separation_J_per_m2": 0.72, "shortest_distance_across_A": 2.26, "interface_dipole_eV": -2.2, "alignment": "staggered (type II), with the lower conduction edge in BiVO₄ and the higher valence edge in YCuS₂"}, "standard_errors": {"valence_offset_eV": 0.2, "conduction_offset_eV": 0.2, "interface_dipole_eV": 0.2}, "definitions": {"valence_offset_eV": "The film's valence edge less the substrate's.", "conduction_offset_eV": "The film's conduction edge less the substrate's.", "work_of_separation_J_per_m2": "The energy to part the interface into two relaxed slabs, with the film still strained.", "shortest_distance_across_A": "The shortest distance between an atom of the substrate and one of the film.", "interface_dipole_eV": "How far joining raises the film's levels against the substrate's, from where a common vacuum level puts them.", "standard_errors": "Rough allowances for tied endings, a field in a slab, charge in r²SCAN's bands or a semimetal's gap on the k-mesh. They aren't statistical, and leave out the method's own error."}, "search": ["the learned potential PET-MAD, with D3's dispersion, relaxed 32 placings, and has a work of separation of 0.99 J/m² for this one", "YCuS₂ ends, before relaxing and in one cell of its face, in S, Y at 0.9 Å, CuS at 2.2 Å", "BiVO₄ ends, before relaxing and in one cell of its face, in BiO, O at 0.4 Å, O at 0.8 Å, VO at 1.3 Å"], "other_endings": [], "bonding": "shortest distance across 2.26 Å (O–Y, the film's atom first); contacts within 1.17 times their covalent radii and 0.7 Å of both atoms' shortest: O–Y 9.2 per nm² at 2.26–2.74 Å, Bi–S 4.1 per nm² at 2.48–2.92 Å", "structure": {"cell_A": [[7.86, 6.229, 0.0], [-7.86, 6.229, 0.0], [0.0, 0.0, 51.2]], "symbols": "S Y Cu S S Cu Y S S Y Cu S S Cu Y S S Y Cu S S Cu Y S S Y Cu S S Cu Y S S Y Cu S S Cu Y S S Y Cu S S Cu Y S S Y Cu S S Cu Y S S Y Cu S S Cu Y S S Y Cu S S Cu Y S S Y Cu S S Cu Y S S Y Cu S S Cu Y S S Y Cu S S Cu Y S Bi O O O V O O V O O O Bi Bi O O O V O O V O O O Bi Bi O O O V O O V O O O Bi Bi O O O V O O V O O O Bi Bi O O O V O O V O O O Bi Bi O O O V O O V O O O Bi Bi O O O V O O V O O O Bi Bi O O O V O O V O O O Bi Bi O O O V O O V O O O Bi Bi O O O V O O V O O O Bi Bi O O O V O O V O O O Bi Bi O O O V O O V O O O Bi", "substrate_atoms": 96, "positions_from_the_learned_potential_A": [[-0.98, 10.94, 6.74], [-2.94, 6.04, 7.8], [-0.97, 10.09, 8.85], [-0.98, 7.74, 8.95], [4.92, 4.64, 10.06], [-2.95, 8.54, 10.07], [6.88, 6.21, 11.28], [-2.95, 7.72, 12.21], [-0.98, 10.84, 13.44], [-2.95, 9.32, 14.39], [6.88, 5.46, 15.56], [-0.98, 7.8, 15.66], [4.91, 4.66, 16.69], [-2.95, 7.0, 16.8], [-0.98, 9.37, 17.97], [-2.95, 7.85, 18.91], [-0.98, 10.97, 20.14], [-2.92, 6.24, 21.09], [-1.01, 10.16, 22.24], [-1.0, 7.83, 22.13], [4.87, 4.71, 23.43], [-2.96, 8.68, 22.99], [-0.99, 11.58, 25.22], [-2.91, 8.08, 25.17], [2.95, 4.71, 6.74], [-6.87, 6.04, 7.8], [2.96, 3.86, 8.85], [-4.91, 7.74, 8.95], [0.98, 4.64, 10.06], [0.98, 2.31, 10.07], [2.95, 6.21, 11.28], [0.98, 1.49, 12.21], [2.95, 4.61, 13.44], [0.98, 3.09, 14.39], [2.95, 5.46, 15.56], [-4.91, 7.8, 15.66], [0.98, 4.66, 16.69], [-6.88, 7.0, 16.8], [2.95, 3.14, 17.97], [0.98, 1.62, 18.91], [2.95, 4.74, 20.14], [-6.92, 6.27, 21.08], [2.81, 3.9, 22.26], [-4.96, 7.78, 22.24], [1.01, 4.64, 23.53], [0.89, 2.32, 23.43], [2.71, 5.71, 25.55], [0.8, 1.3, 25.45], [-4.91, 4.71, 6.74], [0.99, 6.04, 7.8], [2.96, 10.09, 8.85], [2.95, 7.74, 8.95], [0.98, 10.87, 10.06], [0.98, 8.54, 10.07], [-4.91, 6.21, 11.28], [0.98, 7.72, 12.21], [-4.91, 4.61, 13.44], [0.98, 9.32, 14.39], [-4.91, 5.46, 15.56], [2.95, 7.8, 15.66], [0.98, 10.89, 16.69], [0.98, 7.0, 16.8], [2.95, 9.37, 17.97], [0.98, 7.85, 18.91], [-4.91, 4.74, 20.14], [0.99, 6.23, 21.17], [-4.8, 3.86, 22.23], [2.96, 7.79, 22.27], [0.98, 10.88, 23.4], [0.98, 8.62, 23.08], [-4.94, 6.22, 24.47], [0.76, 7.56, 25.06], [-0.98, 4.71, 6.74], [4.92, 6.04, 7.8], [-0.97, 3.86, 8.85], [-0.98, 1.51, 8.95], [-2.95, 4.64, 10.06], [4.91, 8.54, 10.07], [-0.98, 6.21, 11.28], [4.91, 7.72, 12.21], [-0.98, 4.61, 13.44], [-2.95, 3.09, 14.39], [-0.98, 5.46, 15.56], [-0.98, 1.57, 15.66], [-2.95, 4.66, 16.69], [4.91, 7.0, 16.8], [-0.98, 3.14, 17.97], [4.91, 7.85, 18.91], [-0.98, 4.74, 20.14], [4.91, 6.28, 21.14], [-0.94, 3.9, 22.26], [-0.97, 1.58, 22.23], [-2.88, 4.72, 23.48], [-2.91, 2.38, 23.29], [-1.45, 5.89, 25.88], [4.89, 7.4, 25.18], [0.93, 3.88, 44.26], [5.28, 8.26, 44.46], [6.78, 6.02, 44.08], [-6.21, 5.0, 43.65], [6.26, 7.48, 43.4], [-0.16, 2.27, 43.13], [-3.17, 3.8, 42.43], [0.89, 11.06, 42.16], [5.44, 7.22, 41.84], [-7.66, 6.23, 41.39], [2.08, 10.48, 41.13], [0.99, 2.15, 41.01], [6.2, 5.91, 39.86], [-2.93, 3.75, 39.67], [-0.93, 1.83, 39.48], [-6.17, 7.17, 39.09], [-1.66, 3.19, 38.67], [2.21, 10.55, 38.4], [-0.29, 11.95, 37.8], [-6.9, 6.84, 37.53], [-2.39, 2.86, 37.12], [0.23, 1.97, 36.73], [-5.65, 6.29, 36.5], [-1.65, 10.41, 36.34], [-1.66, 1.65, 35.21], [-0.29, 12.0, 35.05], [1.7, 10.1, 34.83], [-3.55, 2.97, 34.43], [0.96, 11.45, 34.02], [-5.65, 6.35, 33.75], [-0.29, 1.52, 33.15], [0.96, 2.65, 32.88], [0.23, 11.13, 32.47], [-5.02, 3.99, 32.09], [4.87, 8.35, 31.83], [6.11, 6.32, 31.71], [-1.66, 3.68, 30.57], [-0.51, 1.6, 30.43], [-6.11, 6.01, 30.42], [-0.87, 11.16, 29.73], [0.97, 1.12, 29.6], [4.83, 8.35, 28.89], [-0.23, 3.55, 28.56], [-1.52, 10.63, 28.21], [0.55, 0.53, 28.15], [5.89, 5.77, 27.3], [-0.42, 10.07, 26.93], [-1.5, 1.94, 27.18], [-1.69, 10.11, 44.26], [-5.2, 8.26, 44.46], [-3.7, 6.02, 44.08], [-0.97, 5.0, 43.65], [-4.22, 7.48, 43.4], [-2.78, 8.5, 43.13], [2.07, 3.8, 42.43], [-1.73, 4.83, 42.16], [-5.04, 7.22, 41.84], [-2.42, 6.23, 41.39], [-0.54, 4.26, 41.13], [-1.63, 8.38, 41.01], [-4.28, 5.91, 39.86], [2.31, 3.75, 39.67], [-3.55, 8.06, 39.48], [-0.93, 7.17, 39.09], [3.58, 3.19, 38.67], [-0.41, 4.32, 38.4], [-2.91, 5.72, 37.8], [-1.66, 6.84, 37.53], [2.85, 2.86, 37.12], [-2.39, 8.2, 36.73], [-0.41, 6.29, 36.5], [-4.27, 4.18, 36.34], [-4.28, 7.88, 35.21], [-2.91, 5.77, 35.05], [-0.92, 3.87, 34.83], [1.69, 2.97, 34.43], [-1.66, 5.22, 34.02], [-0.41, 6.35, 33.75], [-2.91, 7.75, 33.15], [-1.66, 8.88, 32.88], [-2.39, 4.9, 32.47], [0.22, 3.99, 32.0], [2.27, 2.1, 31.9], [-4.3, 6.29, 31.8], [3.57, 3.73, 30.61], [-3.17, 7.69, 30.24], [-0.89, 5.99, 30.25], [-3.62, 4.9, 29.24], [-1.71, 7.27, 29.42], [2.08, 2.43, 29.23], [-3.01, 9.77, 28.37], [-3.86, 4.49, 27.62], [-2.01, 6.87, 27.8], [-4.27, 5.82, 26.59], [-2.33, 4.05, 26.83], [-4.35, 8.24, 27.32], [-4.31, 3.88, 44.26], [0.04, 8.26, 44.46], [1.54, 6.02, 44.08], [4.27, 5.0, 43.65], [1.02, 7.48, 43.4], [2.46, 8.5, 43.13], [-0.55, 10.03, 42.43], [3.51, 4.83, 42.16], [0.2, 7.22, 41.84], [2.82, 6.23, 41.39], [4.7, 4.26, 41.13], [3.61, 8.38, 41.01], [0.96, 5.91, 39.86], [-0.31, 9.98, 39.67], [1.69, 8.06, 39.48], [4.31, 7.17, 39.09], [0.96, 9.42, 38.67], [4.83, 4.32, 38.4], [2.33, 5.72, 37.8], [3.58, 6.84, 37.53], [0.23, 9.09, 37.12], [2.85, 8.2, 36.73], [4.83, 6.29, 36.5], [0.97, 4.18, 36.34], [0.96, 7.88, 35.21], [2.33, 5.77, 35.05], [4.32, 3.87, 34.83], [-0.93, 9.2, 34.43], [3.58, 5.22, 34.02], [4.83, 6.35, 33.75], [2.33, 7.75, 33.15], [3.58, 8.88, 32.88], [2.85, 4.9, 32.47], [-2.39, 10.2, 32.07], [-0.31, 8.38, 31.89], [0.92, 6.25, 31.73], [0.93, 10.03, 30.71], [2.29, 7.85, 30.05], [4.38, 5.94, 30.15], [1.81, 5.08, 29.64], [3.6, 7.17, 29.19], [-0.69, 8.62, 29.27], [2.69, 9.66, 27.38], [1.16, 4.44, 28.18], [3.0, 6.73, 27.63], [0.48, 5.66, 27.16], [2.4, 3.93, 26.94], [1.02, 8.29, 27.46]], "relaxed_positions_A": [[-0.98, 10.94, 6.74], [-2.94, 6.04, 7.8], [-0.97, 10.09, 8.85], [-0.98, 7.74, 8.95], [4.92, 4.64, 10.06], [-2.95, 8.54, 10.07], [6.88, 6.21, 11.28], [-2.95, 7.72, 12.21], [-0.98, 10.84, 13.44], [-2.95, 9.32, 14.39], [6.88, 5.46, 15.56], [-0.98, 7.8, 15.66], [4.91, 4.66, 16.69], [-2.95, 7.0, 16.8], [-0.98, 9.37, 17.97], [-2.95, 7.85, 18.91], [-0.98, 10.97, 20.14], [-2.92, 6.25, 21.07], [-0.99, 10.13, 22.23], [-1.0, 7.81, 22.2], [4.83, 4.74, 23.47], [-2.97, 8.73, 22.97], [-1.0, 11.63, 25.19], [-2.9, 8.07, 25.17], [2.95, 4.71, 6.74], [-6.87, 6.04, 7.8], [2.96, 3.86, 8.85], [-4.91, 7.74, 8.95], [0.98, 4.64, 10.06], [0.98, 2.31, 10.07], [2.95, 6.21, 11.28], [0.98, 1.49, 12.21], [2.95, 4.61, 13.44], [0.98, 3.09, 14.39], [2.95, 5.46, 15.56], [-4.91, 7.8, 15.66], [0.98, 4.66, 16.69], [-6.88, 7.0, 16.8], [2.95, 3.14, 17.97], [0.98, 1.62, 18.91], [2.95, 4.74, 20.14], [-6.92, 6.28, 21.05], [2.8, 3.93, 22.28], [-4.97, 7.8, 22.24], [0.95, 4.68, 23.57], [0.92, 2.35, 23.42], [2.72, 5.69, 25.51], [0.83, 1.39, 25.48], [-4.91, 4.71, 6.74], [0.99, 6.04, 7.8], [2.96, 10.09, 8.85], [2.95, 7.74, 8.95], [0.98, 10.87, 10.06], [0.98, 8.54, 10.07], [-4.91, 6.21, 11.28], [0.98, 7.72, 12.21], [-4.91, 4.61, 13.44], [0.98, 9.32, 14.39], [-4.91, 5.46, 15.56], [2.95, 7.8, 15.66], [0.98, 10.89, 16.69], [0.98, 7.0, 16.8], [2.95, 9.37, 17.97], [0.98, 7.85, 18.91], [-4.91, 4.74, 20.14], [0.98, 6.26, 21.13], [-4.78, 3.83, 22.2], [2.96, 7.79, 22.28], [0.96, 10.91, 23.42], [0.99, 8.66, 23.02], [-4.95, 6.24, 24.45], [0.83, 7.64, 25.06], [-0.98, 4.71, 6.74], [4.92, 6.04, 7.8], [-0.97, 3.86, 8.85], [-0.98, 1.51, 8.95], [-2.95, 4.64, 10.06], [4.91, 8.54, 10.07], [-0.98, 6.21, 11.28], [4.91, 7.72, 12.21], [-0.98, 4.61, 13.44], [-2.95, 3.09, 14.39], [-0.98, 5.46, 15.56], [-0.98, 1.57, 15.66], [-2.95, 4.66, 16.69], [4.91, 7.0, 16.8], [-0.98, 3.14, 17.97], [4.91, 7.85, 18.91], [-0.98, 4.74, 20.14], [4.9, 6.29, 21.12], [-0.94, 3.87, 22.25], [-0.97, 1.56, 22.27], [-2.89, 4.75, 23.5], [-2.91, 2.42, 23.26], [-1.35, 5.88, 25.75], [4.87, 7.48, 25.2], [0.96, 3.87, 44.24], [5.31, 8.24, 44.44], [6.81, 6.0, 44.07], [-6.18, 4.98, 43.63], [6.29, 7.46, 43.38], [-0.13, 2.25, 43.12], [-3.14, 3.78, 42.42], [0.92, 11.04, 42.14], [5.47, 7.2, 41.82], [-7.63, 6.21, 41.37], [2.11, 10.47, 41.11], [1.01, 2.13, 40.99], [6.23, 5.89, 39.85], [-2.9, 3.73, 39.65], [-0.9, 1.81, 39.46], [-6.14, 7.15, 39.07], [-1.63, 3.17, 38.66], [2.24, 10.53, 38.39], [-0.26, 11.93, 37.79], [-6.87, 6.83, 37.52], [-2.36, 2.85, 37.1], [0.26, 1.96, 36.72], [-5.62, 6.28, 36.49], [-1.63, 10.39, 36.32], [-1.63, 1.63, 35.2], [-0.26, 11.98, 35.03], [1.72, 10.08, 34.81], [-3.52, 2.96, 34.42], [0.99, 11.43, 34.0], [-5.62, 6.34, 33.73], [-0.26, 1.51, 33.14], [0.99, 2.63, 32.86], [0.26, 11.11, 32.45], [-5.0, 3.97, 32.08], [4.87, 8.32, 31.81], [6.13, 6.3, 31.64], [-1.68, 3.68, 30.49], [-0.51, 1.58, 30.4], [-6.08, 5.98, 30.39], [-0.84, 11.13, 29.73], [0.99, 1.11, 29.58], [4.86, 8.33, 28.93], [-0.22, 3.6, 28.55], [-1.52, 10.65, 28.2], [0.57, 0.51, 28.14], [5.89, 5.8, 27.32], [-0.44, 10.08, 26.92], [-1.5, 1.94, 27.14], [-1.66, 10.1, 44.24], [-5.17, 8.24, 44.44], [-3.67, 6.0, 44.07], [-0.94, 4.98, 43.63], [-4.19, 7.46, 43.38], [-2.75, 8.48, 43.12], [2.1, 3.78, 42.42], [-1.7, 4.81, 42.14], [-5.01, 7.2, 41.82], [-2.39, 6.21, 41.37], [-0.51, 4.24, 41.11], [-1.61, 8.36, 40.99], [-4.25, 5.89, 39.85], [2.34, 3.73, 39.65], [-3.52, 8.04, 39.46], [-0.9, 7.15, 39.07], [3.61, 3.17, 38.66], [-0.38, 4.3, 38.39], [-2.88, 5.7, 37.79], [-1.63, 6.83, 37.52], [2.88, 2.85, 37.1], [-2.36, 8.19, 36.72], [-0.38, 6.28, 36.49], [-4.25, 4.17, 36.32], [-4.25, 7.86, 35.2], [-2.88, 5.76, 35.03], [-0.9, 3.85, 34.81], [1.72, 2.96, 34.42], [-1.63, 5.2, 34.0], [-0.38, 6.34, 33.73], [-2.88, 7.74, 33.14], [-1.63, 8.86, 32.86], [-2.36, 4.88, 32.45], [0.27, 3.97, 32.0], [2.29, 2.06, 31.88], [-4.28, 6.27, 31.74], [3.6, 3.69, 30.55], [-3.17, 7.67, 30.2], [-0.87, 5.97, 30.24], [-3.52, 4.88, 29.28], [-1.7, 7.23, 29.37], [2.07, 2.44, 29.22], [-3.0, 9.78, 28.38], [-3.82, 4.53, 27.62], [-1.99, 6.8, 27.75], [-4.37, 5.83, 26.65], [-2.31, 4.1, 26.8], [-4.37, 8.21, 27.26], [-4.28, 3.87, 44.24], [0.07, 8.24, 44.44], [1.57, 6.0, 44.07], [4.3, 4.98, 43.63], [1.05, 7.46, 43.38], [2.49, 8.48, 43.12], [-0.52, 10.01, 42.42], [3.54, 4.81, 42.14], [0.23, 7.2, 41.82], [2.85, 6.21, 41.37], [4.73, 4.24, 41.11], [3.63, 8.36, 40.99], [0.99, 5.89, 39.85], [-0.28, 9.96, 39.65], [1.72, 8.04, 39.46], [4.34, 7.15, 39.07], [0.99, 9.4, 38.66], [4.86, 4.3, 38.39], [2.36, 5.7, 37.79], [3.61, 6.83, 37.52], [0.26, 9.08, 37.1], [2.88, 8.19, 36.72], [4.86, 6.28, 36.49], [0.99, 4.17, 36.32], [0.99, 7.86, 35.2], [2.36, 5.76, 35.03], [4.34, 3.85, 34.81], [-0.9, 9.18, 34.42], [3.61, 5.2, 34.0], [4.86, 6.34, 33.73], [2.36, 7.74, 33.14], [3.61, 8.86, 32.86], [2.88, 4.88, 32.45], [-2.36, 10.17, 32.07], [-0.29, 8.36, 31.88], [0.96, 6.21, 31.66], [0.94, 10.0, 30.68], [2.32, 7.82, 30.1], [4.42, 5.91, 30.14], [1.85, 5.08, 29.64], [3.62, 7.16, 29.2], [-0.69, 8.57, 29.25], [2.81, 9.63, 27.4], [1.18, 4.46, 28.16], [3.01, 6.74, 27.65], [0.52, 5.68, 27.15], [2.43, 3.95, 26.93], [1.08, 8.32, 27.43]], "largest_force_eV_per_A": 0.066}, "notes_on_the_results": {"known_limit": "Our DFT code often warns that a k-mesh, which is shifted off Γ, lacks the crystal's symmetry. For 107 bulk crystals with that warning, the HSE06 gaps were within 0.1 eV of VASP's. Its effect on the slabs is untested. C2/c BiVO₄'s gap here, which adds spin–orbit shifts from r²SCAN in VASP to HSE06's edges at a set of k-points, is probably wider than HSE06's own. ", "warnings": ["The slab of BiVO₄ carries a field, by which its levels are put 0.15 eV lower at the interface than in its middle. The values are less sure for that.", "In r²SCAN's narrower gaps the two crystals' bands overlap, so charge that passes between them may make the offsets too small."]}, "run_times": ["structure search with the learned potential PET-MAD and D3 (240 atoms): 852 s on 16 vCPUs (Intel Xeon).", "r²SCAN+rVV10 potentials and edges of a bulk crystal in our DFT code, 2 runs (12 to 16 atoms): 5 to 7 s each on 16 vCPUs (AMD EPYC).", "HSE06 band edges of a bulk crystal in our DFT code, 2 runs (12 to 16 atoms): 10 to 14 s each on 16 vCPUs (AMD EPYC).", "r²SCAN+rVV10 relaxation of a slab in our DFT code, 3 runs (96 to 240 atoms): 69 to 831 s each on 16 vCPUs (AMD EPYC, Intel Xeon).", "r²SCAN+rVV10 single point of a slab in our DFT code, 3 runs (96 to 240 atoms): 30 to 239 s each on 16 vCPUs (AMD EPYC)."]}